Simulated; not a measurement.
{"reaction": "Sc(CF3)Cl2 → ScCl2 + CF3", "what": "Loss of CF3 from dichloro(trifluoromethyl)scandium as a radical, in the gas", "ligands": {"CF3": "trifluoromethyl"}, "about": "Each species is calculated as one uncharged molecule in vacuum, in its lowest form found, whatever its form in a real solid, liquid or vapour. Molecules are chosen to fill series, and some have never been made.", "series": ["Loss of CF3 from M(CF3)Cl2 as a radical, in the gas", "Loss of X from ScCl2X as a radical, in the gas", "Loss of CF3 from Sc(CF3)Z2 as a radical, in the gas"], "method": {"program": "The DFT code, in Gaussian basis sets, with all electrons and scalar relativity (X2C).", "structures": "Shapes, conformers and spins were searched with the learned potential OrbMol-v2. The lowest few of each spin were then relaxed in PBE0-D3(BJ), which also gave the harmonic vibrations. That used x2c-TZVPPall on C and H, and the energies' basis on other atoms."}, "no_result": "No intact minimum of Sc(CF3)Cl2 was found: in PBE0-D3(BJ) it rearranged as it relaxed, with 1 C–F bond broken.", "run_times": ["search over shapes, conformers and spins, with the learned potential OrbMol-v2, 3 runs (3 to 7 atoms): 13 to 17 s each on 4 vCPUs (AMD EPYC, Intel Xeon).", "PBE0-D3(BJ) relaxations and vibrations, in the DFT code, 3 runs (3 to 7 atoms): 25 to 374 s each on 4 vCPUs (AMD EPYC).", "single points in four functionals, with PBE0's charges and bond orders, in the DFT code, 2 runs (3 to 4 atoms): 10 to 111 s each on 4 vCPUs (AMD EPYC)."]}